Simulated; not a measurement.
{"series": "The cleavage of hcp crystals on (0 0 0 1), with Ca on their sites, 1 in 4 cells", "what_changes": "the crystal", "about": "These values are gathered from the members' own records, and the series may have further members that aren't given here. A pair of members is compared in the methods that have both. The methods disagree on it if two put it in opposite orders, each by more than any stated margin, and it's otherwise too close to tell if one is within that margin. Signs are counted likewise. A percentage is null where the mean size is within the margin. Agreement between methods doesn't show that they're right.", "quantities": [{"quantity": "the change in the relaxed work of separation, in eV for each guest", "methods_and_checks": [{"for": ["Co"], "about": "The work of separation is the energy to part the crystal at a cut, per unit area, and so is the sum of the two new faces' energies. The rigid one moves the two sides apart with no atom relaxed, and the traction is its slope with the opening. The relaxed work's change for each guest is the guest's energy on the new face less that in the crystal, which is the segregation energy in Rice and Wang's theory of embrittlement. A negative one weakens the crystal. The number of guests is fixed, as in a fast fracture, and every cell is neutral. PBEsol relaxed a member in VASP 6.6.1 (a patched build), and any other functional is a single point on its structures, strained to its own lattice but for HSE06 and r²SCAN+rVV10. On the cases calculated so far, the main method missed its check against published measurements, most of them taken from abstracts or at second hand: against solutes' measured enthalpies of segregation to elements' surfaces, the sign was right in 63 of 69. The size was off by 85% (0.33 eV) at the median of 30, and typically 1.7 times the measured one, and the order was right in 87% of the pairs whose measurements differ by over 30%."}, {"for": ["Ru"], "about": "The work of separation is the energy to part the crystal at a cut, per unit area, and so is the sum of the two new faces' energies. The rigid one moves the two sides apart with no atom relaxed, and the traction is its slope with the opening. The relaxed work's change for each guest is the guest's energy on the new face less that in the crystal, which is the segregation energy in Rice and Wang's theory of embrittlement. A negative one weakens the crystal. The number of guests is fixed, as in a fast fracture, and every cell is neutral. r²SCAN relaxed a member in VASP 6.6.1 (a patched build), and any other functional is a single point on its structures, strained to its own lattice but for HSE06 and r²SCAN+rVV10. On the cases calculated so far, the main method missed its check against published measurements, most of them taken from abstracts or at second hand: against solutes' measured enthalpies of segregation to elements' surfaces, the sign was right in 63 of 69. The size was off by 85% (0.33 eV) at the median of 30, and typically 1.7 times the measured one, and the order was right in 87% of the pairs whose measurements differ by over 30%."}], "members": [{"member": "Co", "PBEsol": -3.96, "r2SCAN": -4.14, "RPBE": -3.69, "r2SCAN+rVV10": -4.23}, {"member": "Ru", "r2SCAN": -3.59, "PBEsol": -3.66, "RPBE": -3.43, "r2SCAN+rVV10": -3.7}], "agreement": {"margin": 0.03, "all methods": {"on_each_member's_sign": {"agree": 2, "disagree": 0}, "on_each_pair's_order": {"agree": 1, "disagree": 0}}, "r2SCAN against PBEsol": {"on_each_member's_sign": {"agree": 2, "disagree": 0}, "on_each_pair's_order": {"agree": 1, "disagree": 0}, "mean_difference": -0.055, "mean_absolute_difference_as_percent_of_the_mean_size": 3.3, "mean_absolute_difference_in_changes_between_members_as_percent_of_their_mean_size": 83.3}, "RPBE against PBEsol": {"on_each_member's_sign": {"agree": 2, "disagree": 0}, "on_each_pair's_order": {"agree": 1, "disagree": 0}, "mean_difference": 0.25, "mean_absolute_difference_as_percent_of_the_mean_size": 6.6, "mean_absolute_difference_in_changes_between_members_as_percent_of_their_mean_size": 13.3}, "r2SCAN+rVV10 against PBEsol": {"on_each_member's_sign": {"agree": 2, "disagree": 0}, "on_each_pair's_order": {"agree": 1, "disagree": 0}, "mean_difference": -0.155, "mean_absolute_difference_as_percent_of_the_mean_size": 4.1, "mean_absolute_difference_in_changes_between_members_as_percent_of_their_mean_size": 76.7}}}, {"quantity": "the change in the peak of the rigid traction, in per cent", "methods_and_checks": [{"for": ["Co"], "about": "The work of separation is the energy to part the crystal at a cut, per unit area, and so is the sum of the two new faces' energies. The rigid one moves the two sides apart with no atom relaxed, and the traction is its slope with the opening. The relaxed work's change for each guest is the guest's energy on the new face less that in the crystal, which is the segregation energy in Rice and Wang's theory of embrittlement. A negative one weakens the crystal. The number of guests is fixed, as in a fast fracture, and every cell is neutral. PBEsol relaxed a member in VASP 6.6.1 (a patched build), and any other functional is a single point on its structures, strained to its own lattice but for HSE06 and r²SCAN+rVV10. On the cases calculated so far, the main method missed its check against published measurements, most of them taken from abstracts or at second hand: against solutes' measured enthalpies of segregation to elements' surfaces, the sign was right in 63 of 69. The size was off by 85% (0.33 eV) at the median of 30, and typically 1.7 times the measured one, and the order was right in 87% of the pairs whose measurements differ by over 30%."}, {"for": ["Ru"], "about": "The work of separation is the energy to part the crystal at a cut, per unit area, and so is the sum of the two new faces' energies. The rigid one moves the two sides apart with no atom relaxed, and the traction is its slope with the opening. The relaxed work's change for each guest is the guest's energy on the new face less that in the crystal, which is the segregation energy in Rice and Wang's theory of embrittlement. A negative one weakens the crystal. The number of guests is fixed, as in a fast fracture, and every cell is neutral. r²SCAN relaxed a member in VASP 6.6.1 (a patched build), and any other functional is a single point on its structures, strained to its own lattice but for HSE06 and r²SCAN+rVV10. On the cases calculated so far, the main method missed its check against published measurements, most of them taken from abstracts or at second hand: against solutes' measured enthalpies of segregation to elements' surfaces, the sign was right in 63 of 69. The size was off by 85% (0.33 eV) at the median of 30, and typically 1.7 times the measured one, and the order was right in 87% of the pairs whose measurements differ by over 30%."}], "members": [{"member": "Co", "PBEsol": -21.9, "r2SCAN": -22.9, "RPBE": -22.8, "r2SCAN+rVV10": -22.2}, {"member": "Ru", "r2SCAN": -20.0, "PBEsol": -19.3, "RPBE": -21.2, "r2SCAN+rVV10": -19.3}], "agreement": {"margin": 1.0, "all methods": {"on_each_member's_sign": {"agree": 2, "disagree": 0}, "on_each_pair's_order": {"agree": 1, "disagree": 0}}, "r2SCAN against PBEsol": {"on_each_member's_sign": {"agree": 2, "disagree": 0}, "on_each_pair's_order": {"agree": 1, "disagree": 0}, "mean_difference": -0.85, "mean_absolute_difference_as_percent_of_the_mean_size": 4.1, "mean_absolute_difference_in_changes_between_members_as_percent_of_their_mean_size": 11.5}, "RPBE against PBEsol": {"on_each_member's_sign": {"agree": 2, "disagree": 0}, "on_each_pair's_order": {"agree": 1, "disagree": 0}, "mean_difference": -1.4, "mean_absolute_difference_as_percent_of_the_mean_size": 6.8, "mean_absolute_difference_in_changes_between_members_as_percent_of_their_mean_size": 38.5}, "r2SCAN+rVV10 against PBEsol": {"on_each_member's_sign": {"agree": 2, "disagree": 0}, "on_each_pair's_order": {"agree": 1, "disagree": 0}, "mean_difference": -0.15, "mean_absolute_difference_as_percent_of_the_mean_size": 0.7, "mean_absolute_difference_in_changes_between_members_as_percent_of_their_mean_size": 11.5}}}]}